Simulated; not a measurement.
{"formula": "Sr3SiO", "space_group": "Imma", "property": "lattice thermal conductivity", "of": {"temperature_K": 300}, "method": {"name": "harmonic phonons by finite displacements in r²SCAN+rVV10", "program": "Our DFT code for the forces and phonopy 4.13 for the interpolation, with our own scripts for the force constants and sums", "known_error": "In our tests of r²SCAN, 11 of 136 crystals with a measured structure had an imaginary mode, and in 7 crystals whose lowest mode was at 20i to 73i cm⁻¹, VASP's lay within 9 cm⁻¹ of it."}, "notes": ["Wavevectors q are in the reciprocal axes of the conventional cell. After ≡ comes the shortest equivalent one.", "The remaining notes are on the crystal's structure and ground state.", "A measured crystal that otherwise matches it is reported with a distortion to a lower symmetry, which the calculated one lacks."], "caution": "The crystal's structure or ground state is in some doubt; see the notes after the results.", "structure": {"cell": {"a": 7.077, "b": 10.032, "c": 7.121}, "sites": [["Sr", "4e", 0, 0.25, 0.0594], ["Sr", "8g", 0.25, 0.5308, 0.25], ["Si", "4e", 0, 0.25, 0.504], ["O", "4a", 0, 0, 0]], "relaxed_in": "r²SCAN+rVV10", "starting_structure": "a guess, made by putting other elements into another crystal's structure, and relaxing or resizing it with learned potentials"}, "values": {"conductivity_W_per_m_K": null}, "ground_state": {"method": "r²SCAN+rVV10", "program": "our DFT code", "energy_above_hull_meV_per_atom": 0, "magnetic_order": "none"}, "notes_on_the_results": {"notes": ["No conductivity was calculated, since the Boltzmann equation needs every phonon to be real.", "There are imaginary modes at 1 of the 5 wavevectors that were calculated. The lowest calculated mode is 25i cm⁻¹ at the zone-boundary point q = (0, 0, 1) ≡ (0, 1, 0). It has 96% of its kinetic energy on Sr. Sr moves furthest. So the crystal would probably distort at 0 K, unless zero-point motion prevents it. Heat can make such a structure stable, which harmonic phonons can't show.", "The remaining notes are on the crystal's structure and ground state.", "In r²SCAN+rVV10, a gap as narrow as this crystal's is often half the real one, or less."]}, "run_times": {"this_property": ["Our DFT code, r²SCAN+rVV10 single point (10 atoms, 6×6×6 k-mesh): 17 s on 4 vCPUs (AMD EPYC).", "Our DFT code, r²SCAN+rVV10 single point, 45 runs: from 14 s (10 atoms, 6×6×6 k-mesh) to 42 s (20 atoms, 108 k-points) on 16 vCPUs (AMD EPYC), summing to 20 min.", "Our DFT code, r²SCAN DFPT permittivity and Born charges with their ground state (10 atoms, 144 k-points, 9×9×9 k-mesh for the density and further k-points of its own for the field's response): 1.9 min on 16 vCPUs (AMD EPYC).", "phonopy, phonon spectrum and thermal properties from given force constants (10 atoms): 3 s on 4 vCPUs (AMD EPYC).", "phonopy, phonon density of states from given force constants (10 atoms): 2 s on 4 vCPUs (AMD EPYC).", "Together these used 5.9 vCPU-hours."]}}